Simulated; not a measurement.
{"reaction": "WOCl3I + HI → WOCl2I2 + HCl", "what": "Protolysis in the gas: the I of HI takes the place of Cl on W, and that leaves with its H.", "about": "One reaction of two uncharged molecules in the gas. The first is a precursor for atomic layer or chemical vapour deposition, a fragment of one or the product of its earlier exchanges, and the other a co-reactant, etchant, by-product or radical that it may meet. Such reactions run where doses overlap, and are only analogues of those on a surface. The reaction was listed by rule, so the same pair may react faster in another way, and its molecules may never have been made. Each is taken as a monomer, though some, such as BH3 and many of Al's, dimerise. Formulas show which atoms are joined, and no multiple bonds.", "method": {"program": "PySCF 2.15.1, in Gaussian basis sets with density fitting. Elements beyond Kr have scalar-relativistic core potentials, and lighter ones no relativity.", "search": "The learned potential OrbMol-v2 searched each molecule's shapes, conformers and spins. It sought the path from random guesses with the bonds half made, and by drawing the free molecules together, and followed each saddle down on both sides. Isomers of one complex are taken to interconvert freely.", "structures": "The lowest few forms of each molecule and the lowest path's saddles were relaxed in ωB97X-D3(BJ), in def2-TZVP with def2-SVP on C and H. So were that path's intermediates, and the reactants' complex and the deepest one where the potential binds them by over 34 kJ/mol, in one whole spin. That functional also gave the harmonic vibrations (by finite differences), the dipoles, the Mayer bond orders and the Hirshfeld charges, whose free atoms are spherical, spin-restricted Hartree–Fock ones.", "energies": "Single points on those structures in def2-TZVPD, with no counterpoise correction. ωB97M-V is the main method, and each molecule has the spin that is lowest in it. Open shells are unrestricted, and so is a singlet saddle, pair's complex or molecule with a partly filled d shell, where ωB97X-D3(BJ) finds that lower. Those states were tested for stability only in that functional, from which the others start. The d⁰ molecules of Cr, Ru and Os were tested too, unless a doubt says otherwise, but are taken as open shells only where all four functionals prefer that by 8 kJ/mol or more, since exact exchange favours it. Other singlet molecules are restricted and untested. r²SCAN has no exact exchange, and usually puts barriers too low. Spin–orbit coupling is left out, but for the levels of free O, OH and halogen atoms, which are from separate first-order PBE0 runs in our DFT code.", "CCSD(T)": "On restricted Hartree–Fock orbitals with a frozen core, in def2-TZVPP, plus MP2's change on going to def2-QZVPP. It isn't extrapolated to a complete basis. Transition metals' outer s and p shells, and the d shells of Ga to Br and In to I, are correlated in these valence bases with no counterpoise correction, which overbinds their saddles and complexes (by up to 26 kJ/mol, or 39%, in a few tests in MP2).", "thermal_terms": "Ideal gases at 1 bar, of rigid rotors with unscaled harmonic vibrations, each in one conformer. The entropy of modes under about 100 cm⁻¹ is damped by Grimme's formula. All the methods share these terms.", "rates": "Transition-state theory from the free reactants over each saddle, with Eckart's tunnelling. That is in series with their meeting, as hard spheres 5 Å across, and with the products' parting, by detailed balance with such a meeting (or for a single product, with its falling apart at kT/h). They're forward rates, in the limit of high pressure, with any complex in a steady state. An error of 10 kJ/mol changes one eightfold at 300 °C. The shared entropies' error can be tenfold too, and isn't in the spread."}, "known_errors": ["Against measurements on small molecules, ωB97M-V missed three of our five marks. Its reaction enthalpies are off by 7 kJ/mol on average (8%) in 27 cases with no transition metal, which passed, and by 20 (24%) in 14 with one, which missed. Its 16 rates of abstraction are off threefold on average, which passed. Its 12 other rates are off twentyfold, and their changes between like cases by 106%, which missed. The worst are its only two of transition metals: Ti(NMe2)4 with NH3 is ten million times too slow, for no known reason, and Fe(CO)4 with H2, which changes spin, 20,000 times too fast. Its 20 activation energies are off by 7 kJ/mol (42%), which missed. In that order CCSD(T), which lacks that Ti case, is off by 6%, 16%, elevenfold, eightfold and 21%. Four more cases have no calculated rate. Nearly all the rates are of silanes and germanes, and none is of Mo, W, Ru, Rh or Ir, nor of an exchange between centres, a silylation, an addition to an oxo or a transfer of O.", "In 47 random cases with a rate, most of them small, a separate search from other random starts gave one over ten times higher in 1 (2%), by 300,000 times, and over ten times lower in 2.", "DFT refines only the potential's lowest saddle for a stage, unless that fails. "], "molecules": {"WOCl3I": {"spin": "singlet", "reacting_bonds": ["W–Cl 2.28 Å, order 1.09"], "charges_e": ["W +0.63"], "dipole_D": 0.72, "symmetry_number": 1}, "HI": {"spin": "singlet", "reacting_bonds": ["H–I 1.61 Å, order 0.99"], "dipole_D": 0.51, "symmetry_number": 1}, "WOCl2I2": {"spin": "singlet", "reacting_bonds": ["W–I 2.63 Å, order 1.11"], "charges_e": ["W +0.58"], "dipole_D": 0.66, "symmetry_number": 2}, "HCl": {"spin": "singlet", "reacting_bonds": ["H–Cl 1.28 Å, order 0.99"], "dipole_D": 1.26, "symmetry_number": 1}}, "reaction_enthalpy_at_298_K_kJ_mol": {"ωB97M-V": 10.2, "PW6B95-D3(BJ)": 3.2, "PBE0-D3(BJ)": 3.3, "r²SCAN-D4": 9.4, "CCSD(T)": 1.2, "range": "9.0 kJ/mol, of values near zero", "signs": "too near zero to tell"}, "of_which_zero_point_kJ_mol": 1.7, "reaction_entropy_at_298_K_J_mol_K": -8.1, "ωB97M-V_reaction_free_energy_at_1_bar_kJ_mol": {"100 °C": 13.4, "200 °C": 14.5, "300 °C": 15.6, "400 °C": 16.7}, "paths": [{"whole_spin": "singlet", "tries": 192, "path": "The lowest found. A lower one may exist.", "stages": [{"saddle_between": "the reactants' complex and the products' complex, by descents in DFT", "imaginary_mode_cm-1": "412i", "enthalpy_over_the_free_reactants_at_298_K_kJ_mol": {"ωB97M-V": 53.9, "PW6B95-D3(BJ)": 41.0, "PBE0-D3(BJ)": 38.2, "r²SCAN-D4": 41.3, "CCSD(T)": 39.1, "range": "15.7 kJ/mol, 37% of their mean size", "signs": "agree"}, "of_which_zero_point_kJ_mol": -0.7, "entropy_at_298_K_J_mol_K": -157.5, "parting": ["W–Cl 2.55 Å, order 0.68", "H–I 1.71 Å, order 0.73"], "forming": ["W–I 2.93 Å, order 0.50", "H–Cl 1.86 Å, order 0.20"], "charge_on_the_first_reactants_atoms_e": -0.16, "structure_Å": "W 0.00 0.00 0.00; Cl 2.07 0.59 0.76; Cl 0.51 1.75 -1.77; Cl -2.11 0.19 -0.84; I 0.76 -1.93 -1.50; O -0.45 -0.81 1.39; I -0.72 2.54 1.26; H -0.14 2.74 -0.33"}]}], "rates": {"°C": [100, 200, 300, 400], "log10_rate_constant_cm3_per_molecule_and_s": {"ωB97M-V": [-22.2, -20.4, -19.3, -18.4], "PW6B95-D3(BJ)": [-20.4, -19.0, -18.1, -17.4], "PBE0-D3(BJ)": [-20.0, -18.7, -17.8, -17.2], "r²SCAN-D4": [-20.4, -19.0, -18.1, -17.4], "CCSD(T)": [-20.1, -18.8, -17.9, -17.3], "range": [2.2, 1.7, 1.5, 1.2]}, "ωB97M-V_log10_chance_per_collision": [-12.5, -10.8, -9.7, -8.9], "ωB97M-V_limited_at_300_°C_by": "a saddle", "ωB97M-V_tunnelling_factor_at_the_highest_saddle": [1.1, 1.1, 1.0, 1.0]}, "run_times": ["search over shapes, conformers and spins, with the learned potential OrbMol-v2, 4 runs (2 to 6 atoms): 7 to 25 s each on 4 vCPUs (AMD EPYC, Intel Xeon).", "ωB97X-D3(BJ) relaxations and vibrations, and single points in four functionals, in PySCF, 2 runs (6 atoms): 318 to 786 s each on 8 vCPUs (AMD EPYC).", "ωB97X-D3(BJ) relaxations and vibrations, and single points in four functionals, in PySCF, 2 runs (2 atoms): 8 to 11 s each on 4 vCPUs (AMD EPYC).", "search for a reaction's path, with the learned potential OrbMol-v2, 2 runs (8 atoms): 122 to 134 s each on 16 vCPUs (Intel Xeon).", "ωB97X-D3(BJ) saddle search and vibrations, and single points in four functionals, in PySCF (8 atoms): 2,278 s on 8 vCPUs (AMD EPYC).", "CCSD(T) in a triple-zeta basis, and MP2 in that and a quadruple-zeta one, in PySCF, 3 runs (6 to 8 atoms): 824 to 3,456 s each on 16 vCPUs (AMD EPYC, Intel Xeon).", "CCSD(T) in a triple-zeta basis, and MP2 in that and a quadruple-zeta one, in PySCF, 2 runs (2 atoms): 4 to 5 s each on 4 vCPUs (AMD EPYC)."]}